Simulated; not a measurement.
{"property": "segregation of a dopant, solute or vacancy to a planar fault", "host": "GaP", "host_structure": "zinc-blende", "fault": "coherent twin boundary on (1 1 1)", "guest": "interstitial Na, at a charge of +1", "series": ["Interstitials at the coherent twin boundary on (1 1 1) in zinc-blende GaP"], "definition": "A segregation energy is that of the cell with the guest at a site, less that with it at the reference, 5.9 Å from the fault's middle. A negative one means that the fault binds the guest. The twin is a rotated one, which keeps the crystal's polarity. The cell has a uniform background of opposite charge, and no free carriers. The record is for this charge alone, which needn't be the stable one. The fault is polar: in r²SCAN an electron's potential energy steps by −0.003 eV across it, as the height rises towards the cation face. So a positive guest lies 0.003 eV higher anywhere above the fault, until free carriers screen the step. Its energies are shifted to count from the crystal on the other side, with the repeated cell's own field taken out. Every method takes r²SCAN's step, so they agree more than they otherwise would. ", "method": "r²SCAN in VASP 6.6.1, with plane waves and PAW, in a fixed periodic cell of 288 sites, in which the faults lie 19 Å apart and the guest 13.4 Å from its images. The learned potential PET-MAD, which knows no charge, relaxed 32 starts, in the empty spheres and bonds near the fault and far from it. r²SCAN relaxed every atom from 19 starts, among them the potential's lowest forms, shaken and without symmetry. It took the PAW files P, Ga and Na_pv, and our own optimiser moved the atoms. Any Bader charges are critic2's, on VASP's grid, and any moments are within the PAW spheres. The plane waves had a cutoff of 350 eV, with Gaussian smearing of 0.01 eV, and energies are taken to zero width. The k-mesh was 2×2×1, shifted off Γ. Each final structure was run with and without spin, unless it had closed shells and a gap of over 0.4 eV, and the lower state kept. HSE06 and PBEsol repeated the main sites as single points on r²SCAN's structures, at 350 and 350 eV. The structures were scaled by 1.001 for PBEsol, which brings the pure host to that functional's own volume. HSE06 began from r²SCAN's spin, at the one k-point (¼, ¼, ¼) and with a coarser grid for the orbitals, and its energies add r²SCAN's change from those to its own mesh and grid. There is no spin–orbit coupling, and no vibration or temperature. Neighbours are listed out to 2.89 Å, or to 1.22 times the nearest one's distance if that is more. The clean fault's and the perfect crystal's values are from smaller cells, with their own meshes and cutoffs. VASP's warning BRMIX is harmless where it comes from starting a charged cell with neutral atoms' densities.", "known_errors": "No segregation energy has been checked against a measurement. Wider or longer cells moved ten guests' energies by 0.003 eV (3%) on average, and at most by 0.019. A search with about three times the starts, and harder shakes, changed one of 32 cases drawn at random by over 0.01 eV: an interstitial H, by 0.08. None of those guests had a lone pair. Any checks and tests that are quoted were made in another program, our DFT code, on like cells. On 33 cases in semiconductors, the two programs' segregation energies differed on average by 0.005 eV (2%) in r²SCAN and 0.004 (2%) in HSE06, and at most by 0.04 of 1.5 eV.", "segregation_energy_on_the_lowest_site_found_in_the_fault's_own_layers_eV": {"r2SCAN": -0.537, "HSE06": -0.542, "PBEsol": -0.52}, "agreement": "The methods agree on the sign. They span 0.022, or 4% of their mean size.", "sites": [{"height_ang": -0.06, "segregation_energy_eV": {"r2SCAN": -0.537, "HSE06": -0.542, "PBEsol": -0.52}, "r2SCAN": {"neighbours_ang": "3 P at 2.626, 3 Ga at 2.661, 3 P at 2.939, 3 Ga at 3.072", "bader_charge_e": 0.8, "gap_on_a_mesh_that_misses_the_band_edges_eV": 1.79}}, {"height_ang": 2.77, "segregation_energy_eV": {"r2SCAN": -0.012}, "r2SCAN": {"neighbours_ang": "4 Ga at 2.561, 6 P at 2.756", "bader_charge_e": 0.8, "gap_on_a_mesh_that_misses_the_band_edges_eV": 1.79}}, {"height_ang": -2.77, "segregation_energy_eV": {"r2SCAN": 0.138}, "r2SCAN": {"neighbours_ang": "4 P at 2.480, 6 Ga at 2.830", "bader_charge_e": 0.8, "gap_on_a_mesh_that_misses_the_band_edges_eV": 1.82}}, {"height_ang": -3.55, "segregation_energy_eV": {"r2SCAN": -0.012}, "r2SCAN": {"neighbours_ang": "4 Ga at 2.562, 3 P at 2.751, 3 P at 2.762", "bader_charge_e": 0.8, "gap_on_a_mesh_that_misses_the_band_edges_eV": 1.84}}, {"height_ang": 3.57, "segregation_energy_eV": {"r2SCAN": 0.147}, "r2SCAN": {"neighbours_ang": "3 P at 2.478, 1 P at 2.486, 3 Ga at 2.826, 3 Ga at 2.831", "bader_charge_e": 0.8, "gap_on_a_mesh_that_misses_the_band_edges_eV": 1.83}}, {"height_ang": 5.93, "role": "the reference", "stands_at_eV": 0.002, "r2SCAN": {"neighbours_ang": "4 Ga at 2.561, 3 P at 2.755, 3 P at 2.759", "bader_charge_e": 0.8, "gap_on_a_mesh_that_misses_the_band_edges_eV": 1.85}}, {"height_ang": 9.08, "segregation_energy_eV": {"r2SCAN": 0.004}, "r2SCAN": {"neighbours_ang": "4 Ga at 2.560, 5 P at 2.757, 1 P at 2.760", "bader_charge_e": 0.8, "gap_on_a_mesh_that_misses_the_band_edges_eV": 1.88}}, {"height_ang": -9.08, "segregation_energy_eV": {"r2SCAN": 0.15}, "r2SCAN": {"neighbours_ang": "3 P at 2.478, 1 P at 2.485, 6 Ga at 2.829", "bader_charge_e": 0.8, "gap_on_a_mesh_that_misses_the_band_edges_eV": 1.88}}], "clean_fault_r2SCAN": {"energy_mJ_per_m2": 20.4, "expansion_along_the_normal_ang": 0.013, "volume_for_each_site_ang3": 20.43}, "perfect_crystal_r2SCAN": {"space_group": "F-43m (216)", "unstrained_cell_to_which_the_indices_refer": {"a_ang": 5.466, "b_ang": 5.466, "c_ang": 5.466, "alpha": 90.0, "beta": 90.0, "gamma": 90.0}, "bulk_modulus_at_fixed_shape_and_sites_GPa": 91, "unstrained_gap_on_its_own_denser_mesh_eV": 1.9}, "structures_r2SCAN": {"about": "The atoms are those nearest the guest, in Å from it, with z along the fault's normal.", "cell_ang": [[11.596, -6.695, 0.0], [0.0, 13.39, 0.0], [0.0, 0.0, 37.899]], "at_a_height_of_-0.06_ang": ["Na 0.000 0.000 0.000", "P -1.989 -1.151 1.269", "P 0.001 2.298 1.268", "P 1.992 -1.151 1.268", "Ga -0.001 2.383 -1.183", "Ga -2.065 -1.193 -1.182", "Ga 2.064 -1.193 -1.183", "P 1.928 1.112 -1.918", "P -1.929 1.112 -1.918", "P 0.000 -2.228 -1.918", "Ga -1.964 1.134 2.071", "Ga 1.966 1.133 2.071", "Ga 0.002 -2.271 2.071"], "at_the_reference": ["Na 0.000 0.000 0.000", "Ga -2.089 -1.206 -0.858", "Ga 0.001 -0.001 2.561", "Ga 2.089 -1.206 -0.858", "Ga 0.000 2.413 -0.858", "P -1.948 -1.126 1.587", "P 0.001 2.250 1.587", "P 1.951 -1.127 1.588", "P 1.946 1.124 -1.600", "P 0.000 -2.247 -1.600", "P -1.946 1.124 -1.600"]}, "run_times": ["r²SCAN relaxation of the perfect crystal, in VASP (2 atoms): 101 s on 16 vCPUs (AMD EPYC).", "r²SCAN relaxation of a fault, with single points of it and of the perfect crystal, in VASP, 2 runs (24 to 44 atoms): 534 to 1,458 s each on 32 vCPUs (AMD EPYC).", "a search of a guest's sites and forms on the learned potential PET-MAD (288 atoms): 367 s on 16 vCPUs (AMD EPYC).", "r²SCAN runs of the wide cell without a guest, in VASP, 2 runs (288 atoms): 814 to 5,786 s each on 32 vCPUs (AMD EPYC).", "r²SCAN relaxation and single point of a guest at one site, in VASP, 19 runs (289 atoms): 3,901 to 18,945 s each on 32 vCPUs (AMD EPYC, Intel Xeon).", "HSE06 single points on r²SCAN's structures, in VASP, 2 runs (289 atoms): 6,700 to 8,569 s each on 32 vCPUs (AMD EPYC).", "PBEsol search for the perfect crystal's volume, in VASP (2 atoms): 11 s on 16 vCPUs (AMD EPYC).", "PBEsol single points on r²SCAN's structures, in VASP, 2 runs (289 atoms): 652 to 748 s each on 32 vCPUs (AMD EPYC)."]}